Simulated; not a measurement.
{"material": "Pnma GeS(001) on R-3c AlF₃(01-12)", "family": "junctions of semiconductors and insulators", "design": {"substrate": "AlF3", "film": "GeS", "fit": 1}, "method": "One abrupt interface between two stoichiometric slabs in vacuum, at 0 K, with the film strained to the substrate. Indices are on the axes of each space group's standard setting. Each crystal was relaxed beforehand in r²SCAN+rVV10 in VASP. The learned potential PET-MAD ranked its faces and endings, and with D3 chose the arrangement, and but for magnetic metals and some other magnets set the film's thinning and inner displacements and each slab's far face, which DFT holds as they are. r²SCAN+rVV10 in our DFT code (PAW, 480 eV, dipole correction) relaxed up to 6 Å on each side of the interface, and the same atoms of each slab alone, for up to three pairs of endings. The values are those of the pair with the highest work of separation less the cost of its two cuts, which is the potential's less what the bare slabs gain in DFT. Band edges are those of the unstrained bulk crystals in HSE06, plus any spin–orbit shift from r²SCAN in VASP, lined up by the atoms' potentials in each slab's middle, and followed to the interface along any field there.", "check_against_measurements": {"summary": "The valence offsets were compared with published measurements on 103 pairs, whatever face was measured, and the conduction offsets on 40, many of them derived from measured gaps. They were 0.91 and 0.93 eV off (root mean square). Half of the valence offsets were within 0.38 eV, but 19 missed by over 1 eV, and the worst by 3.9 eV. Sorted afterwards, those with a face that is said to be made neutral by a partly filled plane, or with a warning of a field, did no better than predicting no change, and those with a gap of over 6 eV were about 1.2 eV off. The work and the dipole are unchecked. About a fifth of the library was added after this comparison: most of its magnets, ordered alloys and semimetals, every crystal of over 24 atoms, and those with Pr, Nd or a noble gas.", "properties": {"valence offset": {"bar": "missed, with a mean error in a change of 0.92 eV, against a bar of 0.35 and 1.76 for predicting no change", "least_change_taken_as_resolved": "0.95 eV"}, "conduction offset": {"bar": "missed, with a mean error in a change of 0.70 eV, against a bar of 0.35 and 1.42 for predicting no change", "least_change_taken_as_resolved": "0.95 eV"}}}, "known_limit": "Our DFT code often warns that a k-mesh, which is shifted off Γ, lacks the crystal's symmetry. For 107 bulk crystals with that warning, the HSE06 gaps were within 0.1 eV of VASP's. Its effect on the slabs is untested.", "warnings": ["Nothing tests how far the two crystals would react in time, or whether this interface could be grown. Other faces, endings or oxygen contents can give very different values."], "caution": "Some of these results are doubtful; see the notes after them.", "substrate": {"formula": "AlF3", "space_group": "R-3c", "lattice_lengths_A": [4.795, 4.795, 12.48], "face": "(01-12)", "cells_in_the_ending": 1, "outer_planes_before_relaxing": "F, F₂ at 1.4 Å, Al₂ at 1.7 Å, F₂ at 2.1 Å (the cut goes through a plane of F₂, and leaves it partly filled, with F)", "on_the_relaxed_bare_face": "each element's outermost atom lies at a depth of 0.0 Å for F and 1.6 Å for Al", "hse06_gap_eV": 10.75, "r2scan_rvv10_gap_without_spin_orbit_coupling_eV": 9.22, "spin_orbit_coupling_included": false, "bare_ionisation_energy_eV": 13.59, "bare_electron_affinity_eV": 2.84}, "film": {"formula": "GeS", "space_group": "Pnma", "lattice_lengths_A": [10.519, 3.602, 4.409], "face": "(001)", "cells_in_the_ending": 1, "outer_planes_before_relaxing": "Ge, S₂ at 1.6 Å, Ge at 2.2 Å", "on_the_relaxed_bare_face": "each element's outermost atom lies at a depth of 0.0 Å for Ge and 1.2 Å for S", "note": "The lattice lengths are the unstrained crystal's, and the bare levels the strained film's.", "hse06_gap_eV": 1.69, "r2scan_rvv10_gap_without_spin_orbit_coupling_eV": 1.3, "spin_orbit_coupling_included": true, "bare_ionisation_energy_eV": 5.13, "bare_electron_affinity_eV": 3.44}, "fit": "2 cells of GeS(001) on 3 of AlF₃(01-12), with [010] along [20-2-1], in 71.9 Å² and 224 atoms; the film is strained by −0.2% and −5.0% in the plane and +3.2% along its normal", "values": {"valence_offset_eV": 7.61, "conduction_offset_eV": -1.45, "work_of_separation_J_per_m2": 0.22, "shortest_distance_across_A": 2.66, "interface_dipole_eV": -0.85, "alignment": "straddling (type I), with the lower conduction edge in GeS and the higher valence edge in GeS"}, "standard_errors": {}, "definitions": {"valence_offset_eV": "The film's valence edge less the substrate's.", "conduction_offset_eV": "The film's conduction edge less the substrate's.", "work_of_separation_J_per_m2": "The energy to part the interface into two relaxed slabs, with the film still strained.", "shortest_distance_across_A": "The shortest distance between an atom of the substrate and one of the film.", "interface_dipole_eV": "How far joining raises the film's levels against the substrate's, from where a common vacuum level puts them."}, "search": ["the learned potential PET-MAD, with D3's dispersion, relaxed 32 placings, and has a work of separation of 0.33 J/m² for this one", "AlF₃ ends, before relaxing and in one cell of its face, in F, F₂ at 1.4 Å, Al₂ at 1.7 Å, F₂ at 2.1 Å (the cut goes through a plane of F₂, and leaves it partly filled, with F)", "GeS ends, before relaxing and in one cell of its face, in Ge, S₂ at 1.6 Å, Ge at 2.2 Å"], "other_endings": [], "bonding": "shortest distance across 2.66 Å (Ge–F, the film's atom first); contacts within 1.17 times their covalent radii and 0.7 Å of both atoms' shortest: none", "structure": {"cell_A": [[4.795, 4.997, 0.0], [-9.59, 4.997, 0.0], [0.0, 0.0, 60.48]], "symbols": "F F F Al Al F F F F F F Al Al F F F F F F Al Al F F F F F F Al Al F F F F F F Al Al F F F F F F Al Al F F F F F F Al Al F F F F F F Al Al F F F F F F Al Al F F F F F F Al Al F F F F F F Al Al F F F F F F Al Al F F F F F F Al Al F F F F F F Al Al F F F F F F Al Al F F F F F F Al Al F F F F F F Al Al F F F F F F Al Al F F F Ge S S Ge Ge S S Ge Ge S S Ge Ge S S Ge Ge S S Ge Ge S S Ge Ge S S Ge Ge S S Ge Ge S S Ge Ge S S Ge Ge S S Ge Ge S S Ge Ge S S Ge Ge S S Ge Ge S S Ge Ge S S Ge Ge S S Ge Ge S S Ge Ge S S Ge Ge S S Ge", "substrate_atoms": 144, "positions_from_the_learned_potential_A": [[-0.48, 6.12, 7.55], [-3.28, 7.04, 8.93], [-8.48, 4.5, 8.87], [0.03, 5.98, 9.13], [-2.4, 8.46, 9.48], [-6.16, 4.88, 9.59], [-0.94, 7.48, 9.64], [-2.94, 8.39, 11.12], [-4.33, 5.88, 10.98], [-5.76, 4.3, 12.42], [-1.44, 6.81, 12.42], [-2.39, 8.29, 12.82], [0.01, 5.79, 12.74], [-3.84, 7.27, 13.14], [-8.15, 4.77, 13.14], [-0.48, 5.69, 14.52], [-1.91, 8.19, 14.52], [-3.35, 6.61, 15.9], [-3.84, 9.11, 15.9], [-0.0, 5.59, 16.25], [-2.4, 8.09, 16.25], [-6.24, 4.57, 16.6], [-0.96, 7.07, 16.6], [-2.88, 7.99, 17.98], [-4.31, 5.49, 17.98], [-5.75, 3.91, 19.36], [-1.44, 6.41, 19.36], [-2.4, 7.89, 19.7], [-0.0, 5.39, 19.7], [-3.84, 6.87, 20.05], [-8.15, 4.38, 20.05], [-0.48, 5.29, 21.43], [-1.91, 7.79, 21.43], [-3.32, 6.21, 22.82], [-3.82, 8.69, 22.84], [0.02, 5.19, 23.11], [-2.38, 7.69, 23.19], [-6.2, 4.17, 23.55], [-0.93, 6.66, 23.55], [-2.84, 7.6, 24.99], [-4.21, 5.09, 24.83], [-5.8, 3.59, 26.39], [-1.43, 5.98, 26.32], [-2.41, 7.48, 26.81], [-4.76, 5.01, 26.45], [-3.91, 6.42, 27.05], [-3.48, 8.97, 27.11], [-1.9, 7.34, 28.4], [-5.28, 6.12, 7.55], [1.52, 2.05, 8.93], [1.11, 4.5, 8.87], [-4.76, 5.98, 9.13], [2.39, 3.46, 9.48], [3.43, 4.88, 9.59], [-5.74, 7.48, 9.64], [1.85, 3.39, 11.12], [0.47, 0.88, 10.98], [3.83, 4.3, 12.42], [-6.24, 6.81, 12.42], [2.4, 3.29, 12.82], [-4.79, 5.79, 12.74], [0.96, 2.27, 13.14], [1.44, 4.77, 13.14], [-5.28, 5.69, 14.52], [2.88, 3.19, 14.52], [1.44, 1.61, 15.9], [0.96, 4.11, 15.9], [-4.8, 5.59, 16.25], [2.4, 3.09, 16.25], [3.35, 4.57, 16.6], [-5.75, 7.07, 16.6], [1.91, 2.99, 17.98], [-9.11, 5.49, 17.98], [-5.75, 8.91, 19.36], [-6.24, 6.41, 19.36], [2.4, 2.89, 19.7], [-4.8, 5.39, 19.7], [0.96, 1.88, 20.05], [1.44, 4.38, 20.05], [-5.28, 5.29, 21.43], [-6.71, 7.79, 21.43], [-8.12, 6.2, 22.82], [0.97, 3.69, 22.82], [-4.78, 5.19, 23.11], [2.42, 2.69, 23.17], [3.37, 4.17, 23.54], [-5.73, 6.67, 23.54], [1.94, 2.6, 24.95], [-9.03, 5.08, 24.84], [-5.78, 8.57, 26.31], [-6.22, 5.99, 26.3], [-7.19, 7.49, 26.71], [-9.56, 5.0, 26.48], [0.94, 1.43, 26.96], [1.34, 3.98, 27.06], [-6.7, 7.39, 28.35], [-0.48, 1.12, 7.55], [-3.28, 2.05, 8.93], [-3.69, 4.5, 8.87], [0.03, 0.99, 9.13], [-2.4, 3.46, 9.48], [-1.37, 4.88, 9.59], [-0.94, 2.48, 9.64], [-2.94, 3.39, 11.12], [0.47, 5.88, 10.98], [-0.96, 4.3, 12.42], [-1.44, 1.81, 12.42], [-2.39, 3.29, 12.82], [0.01, 0.79, 12.74], [-3.84, 2.27, 13.14], [-3.35, 4.77, 13.14], [-0.48, 0.69, 14.52], [-1.91, 3.19, 14.52], [1.44, 6.61, 15.9], [-3.84, 4.11, 15.9], [-0.0, 0.59, 16.25], [-2.4, 3.09, 16.25], [-1.44, 4.57, 16.6], [-0.96, 2.07, 16.6], [-2.88, 2.99, 17.98], [0.48, 5.49, 17.98], [-0.96, 3.91, 19.36], [-1.44, 1.41, 19.36], [-2.4, 2.89, 19.7], [-0.0, 0.4, 19.7], [0.96, 6.87, 20.05], [-3.35, 4.38, 20.05], [-0.48, 0.3, 21.43], [-1.91, 2.8, 21.43], [1.47, 6.21, 22.83], [-3.82, 3.69, 22.84], [0.02, 0.19, 23.11], [-2.37, 2.69, 23.19], [-1.41, 4.17, 23.56], [-0.93, 1.67, 23.55], [-2.83, 2.58, 25.0], [0.58, 5.08, 24.83], [-0.99, 3.58, 26.41], [-1.43, 0.99, 26.42], [-2.43, 2.5, 26.81], [0.03, 5.01, 26.45], [0.9, 6.41, 27.06], [-3.49, 3.98, 27.08], [-2.01, 2.46, 28.45], [-5.2, 3.45, 52.93], [-2.32, 7.9, 51.63], [-1.33, 4.48, 51.63], [-8.85, 4.63, 51.08], [-2.81, 3.48, 50.02], [-7.4, 5.64, 49.48], [-1.15, 1.78, 49.39], [-5.7, 3.99, 48.75], [0.29, 2.8, 47.78], [-2.34, 7.97, 47.14], [-1.37, 4.45, 47.02], [-8.78, 4.66, 46.43], [-2.79, 3.41, 45.4], [-7.36, 5.7, 44.81], [-1.13, 1.73, 44.74], [-5.7, 4.02, 44.15], [0.29, 2.77, 43.12], [-2.32, 7.98, 42.54], [-1.37, 4.45, 42.47], [-8.78, 4.66, 41.88], [-2.79, 3.41, 40.85], [-7.36, 5.7, 40.26], [-1.13, 1.73, 40.19], [-5.7, 4.02, 39.6], [0.29, 2.77, 38.57], [-2.32, 7.98, 37.99], [-1.37, 4.45, 37.92], [-8.78, 4.66, 37.33], [-2.79, 3.41, 36.3], [-7.36, 5.71, 35.72], [-1.15, 1.74, 35.58], [-5.69, 4.06, 34.95], [0.29, 2.79, 33.98], [-2.34, 8.03, 33.36], [-1.39, 4.42, 33.24], [-8.81, 4.74, 32.77], [-2.8, 3.31, 31.62], [-7.34, 5.75, 31.17], [-1.1, 1.62, 31.38], [0.69, 2.18, 29.88], [-2.81, 5.95, 52.93], [-4.72, 5.4, 51.63], [-3.73, 1.98, 51.63], [-6.45, 7.13, 51.08], [-0.41, 5.98, 50.02], [-5.0, 8.14, 49.48], [1.25, 4.28, 49.39], [-3.3, 6.49, 48.75], [2.68, 5.3, 47.78], [-4.74, 5.47, 47.14], [1.03, 6.94, 47.02], [-6.38, 7.16, 46.43], [-0.39, 5.91, 45.4], [-4.97, 8.19, 44.81], [1.27, 4.23, 44.74], [-3.3, 6.51, 44.15], [2.69, 5.27, 43.12], [-4.72, 5.48, 42.54], [1.03, 6.94, 42.47], [-6.38, 7.16, 41.88], [-0.39, 5.91, 40.85], [-4.97, 8.19, 40.26], [1.27, 4.23, 40.19], [-3.3, 6.51, 39.6], [2.69, 5.27, 38.57], [-4.72, 5.48, 37.99], [1.03, 6.94, 37.92], [-6.38, 7.16, 37.33], [-0.39, 5.91, 36.3], [-4.96, 8.2, 35.72], [1.25, 4.24, 35.64], [-3.3, 6.54, 34.95], [2.66, 5.25, 33.97], [-4.76, 5.56, 33.35], [0.96, 6.9, 33.28], [-6.43, 7.27, 32.73], [-0.45, 5.91, 31.62], [-4.92, 8.25, 31.14], [1.31, 4.2, 31.01], [3.29, 4.79, 29.86]], "relaxed_positions_A": [[-0.48, 6.12, 7.55], [-3.28, 7.04, 8.93], [-8.48, 4.5, 8.87], [0.03, 5.98, 9.13], [-2.4, 8.46, 9.48], [-6.16, 4.88, 9.59], [-0.94, 7.48, 9.64], [-2.94, 8.39, 11.12], [-4.33, 5.88, 10.98], [-5.76, 4.3, 12.42], [-1.44, 6.81, 12.42], [-2.39, 8.29, 12.82], [0.01, 5.79, 12.74], [-3.84, 7.27, 13.14], [-8.15, 4.77, 13.14], [-0.48, 5.69, 14.52], [-1.91, 8.19, 14.52], [-3.35, 6.61, 15.9], [-3.84, 9.11, 15.9], [0.0, 5.59, 16.25], [-2.4, 8.09, 16.25], [-6.24, 4.57, 16.6], [-0.96, 7.07, 16.6], [-2.88, 7.99, 17.98], [-4.31, 5.49, 17.98], [-5.75, 3.91, 19.36], [-1.44, 6.41, 19.36], [-2.4, 7.89, 19.7], [0.0, 5.39, 19.7], [-3.84, 6.87, 20.05], [-8.15, 4.38, 20.05], [-0.48, 5.29, 21.43], [-1.91, 7.79, 21.43], [-3.34, 6.22, 22.8], [-3.83, 8.71, 22.84], [0.01, 5.2, 23.13], [-2.39, 7.69, 23.22], [-6.21, 4.18, 23.53], [-0.94, 6.67, 23.53], [-2.84, 7.6, 24.98], [-4.24, 5.09, 24.82], [-5.82, 3.62, 26.36], [-1.44, 6.01, 26.31], [-2.43, 7.5, 26.83], [-4.79, 5.03, 26.46], [-3.92, 6.44, 27.03], [-3.51, 8.96, 27.09], [-1.9, 7.36, 28.4], [-5.28, 6.12, 7.55], [1.52, 2.05, 8.93], [1.11, 4.5, 8.87], [-4.76, 5.98, 9.13], [2.39, 3.46, 9.48], [3.43, 4.88, 9.59], [-5.74, 7.48, 9.64], [1.85, 3.39, 11.12], [0.47, 0.88, 10.98], [3.83, 4.3, 12.42], [-6.24, 6.81, 12.42], [2.4, 3.29, 12.82], [-4.79, 5.79, 12.74], [0.96, 2.27, 13.14], [1.44, 4.77, 13.14], [-5.28, 5.69, 14.52], [2.88, 3.19, 14.52], [1.44, 1.61, 15.9], [0.96, 4.11, 15.9], [-4.8, 5.59, 16.25], [2.4, 3.09, 16.25], [3.35, 4.57, 16.6], [-5.75, 7.07, 16.6], [1.91, 2.99, 17.98], [-9.11, 5.49, 17.98], [-5.75, 8.91, 19.36], [-6.24, 6.41, 19.36], [2.4, 2.89, 19.7], [-4.8, 5.39, 19.7], [0.96, 1.88, 20.05], [1.44, 4.38, 20.05], [-5.28, 5.29, 21.43], [-6.71, 7.79, 21.43], [-8.14, 6.21, 22.82], [0.95, 3.71, 22.79], [-4.78, 5.2, 23.13], [2.4, 2.7, 23.19], [3.35, 4.18, 23.5], [-5.74, 6.67, 23.51], [1.93, 2.62, 24.92], [-9.1, 5.08, 24.88], [-5.82, 8.6, 26.27], [-6.23, 6.02, 26.23], [-7.2, 7.51, 26.71], [-9.62, 5.02, 26.58], [0.93, 1.46, 26.9], [1.33, 3.99, 27.04], [-6.64, 7.39, 28.3], [-0.48, 1.12, 7.55], [-3.28, 2.05, 8.93], [-3.69, 4.5, 8.87], [0.03, 0.99, 9.13], [-2.4, 3.46, 9.48], [-1.37, 4.88, 9.59], [-0.94, 2.48, 9.64], [-2.94, 3.39, 11.12], [0.47, 5.88, 10.98], [-0.96, 4.3, 12.42], [-1.44, 1.81, 12.42], [-2.39, 3.29, 12.82], [0.01, 0.79, 12.74], [-3.84, 2.27, 13.14], [-3.35, 4.77, 13.14], [-0.48, 0.69, 14.52], [-1.91, 3.19, 14.52], [1.44, 6.61, 15.9], [-3.84, 4.11, 15.9], [0.0, 0.59, 16.25], [-2.4, 3.09, 16.25], [-1.44, 4.57, 16.6], [-0.96, 2.07, 16.6], [-2.88, 2.99, 17.98], [0.48, 5.49, 17.98], [-0.96, 3.91, 19.36], [-1.44, 1.41, 19.36], [-2.4, 2.89, 19.7], [0.0, 0.4, 19.7], [0.96, 6.87, 20.05], [-3.35, 4.38, 20.05], [-0.48, 0.3, 21.43], [-1.91, 2.8, 21.43], [1.45, 6.22, 22.81], [-3.83, 3.7, 22.81], [0.0, 0.2, 23.16], [-2.39, 2.7, 23.21], [-1.42, 4.18, 23.53], [-0.95, 1.68, 23.53], [-2.85, 2.61, 24.97], [0.55, 5.1, 24.83], [-1.02, 3.61, 26.38], [-1.46, 1.04, 26.36], [-2.44, 2.53, 26.82], [0.02, 5.03, 26.48], [0.89, 6.44, 27.04], [-3.5, 4.0, 27.04], [-2.01, 2.49, 28.43], [-5.13, 3.42, 52.79], [-2.25, 7.87, 51.49], [-1.26, 4.45, 51.49], [-8.77, 4.6, 50.93], [-2.74, 3.45, 49.88], [-7.32, 5.61, 49.33], [-1.08, 1.75, 49.25], [-5.62, 3.96, 48.61], [0.36, 2.77, 47.63], [-2.27, 7.94, 46.99], [-1.3, 4.42, 46.88], [-8.71, 4.63, 46.29], [-2.71, 3.38, 45.26], [-7.29, 5.67, 44.66], [-1.05, 1.7, 44.6], [-5.63, 3.99, 44.01], [0.36, 2.74, 42.98], [-2.25, 7.95, 42.39], [-1.3, 4.42, 42.33], [-8.71, 4.63, 41.74], [-2.71, 3.38, 40.71], [-7.29, 5.67, 40.11], [-1.05, 1.7, 40.05], [-5.63, 3.99, 39.46], [0.36, 2.74, 38.43], [-2.25, 7.95, 37.84], [-1.3, 4.42, 37.78], [-8.71, 4.63, 37.19], [-2.71, 3.38, 36.16], [-7.29, 5.67, 35.56], [-1.06, 1.71, 35.45], [-5.63, 4.03, 34.82], [0.4, 2.73, 33.88], [-2.24, 7.97, 33.19], [-1.33, 4.39, 33.15], [-8.69, 4.66, 32.59], [-2.7, 3.27, 31.54], [-7.21, 5.67, 30.99], [-0.98, 1.54, 31.3], [0.79, 2.1, 29.82], [-2.73, 5.92, 52.79], [-4.64, 5.37, 51.49], [-3.66, 1.95, 51.49], [-6.37, 7.1, 50.93], [-0.34, 5.95, 49.88], [-4.93, 8.11, 49.33], [1.32, 4.25, 49.25], [-3.22, 6.46, 48.61], [2.76, 5.27, 47.63], [-4.66, 5.44, 46.99], [1.1, 6.91, 46.88], [-6.31, 7.13, 46.29], [-0.32, 5.88, 45.26], [-4.89, 8.16, 44.66], [1.34, 4.2, 44.6], [-3.23, 6.48, 44.01], [2.76, 5.24, 42.98], [-4.65, 5.45, 42.39], [1.1, 6.91, 42.33], [-6.31, 7.13, 41.74], [-0.32, 5.88, 40.71], [-4.89, 8.16, 40.11], [1.34, 4.2, 40.05], [-3.23, 6.48, 39.46], [2.76, 5.24, 38.43], [-4.65, 5.45, 37.84], [1.1, 6.91, 37.78], [-6.31, 7.13, 37.19], [-0.32, 5.88, 36.16], [-4.89, 8.17, 35.57], [1.33, 4.2, 35.51], [-3.24, 6.52, 34.83], [2.76, 5.2, 33.87], [-4.66, 5.51, 33.2], [1.04, 6.89, 33.2], [-6.31, 7.21, 32.56], [-0.42, 5.93, 31.6], [-4.81, 8.18, 30.92], [1.4, 4.18, 30.8], [3.43, 4.76, 29.74]], "largest_force_eV_per_A": 0.213}, "notes_on_the_results": {"warnings": ["AlF₃'s bare levels, and so the dipole, are those of its partly filled plane, and may be far from a real surface's. So may the line-up, where the crystals hardly bond."]}, "run_times": ["structure search with the learned potential PET-MAD and D3 (224 atoms): 641 s on 16 vCPUs (Intel Xeon).", "r²SCAN+rVV10 potentials and edges of a bulk crystal in our DFT code, 2 runs (8 atoms): 6 to 9 s each on 16 vCPUs (AMD EPYC, Intel Xeon).", "HSE06 band edges of a bulk crystal in our DFT code, 2 runs (8 atoms): 6 to 10 s each on 16 vCPUs (AMD EPYC, Intel Xeon).", "r²SCAN+rVV10 relaxation of a slab in our DFT code, 3 runs (80 to 224 atoms): 118 to 1,318 s each on 16 vCPUs (AMD EPYC).", "r²SCAN+rVV10 single point of a slab in our DFT code, 3 runs (80 to 224 atoms): 53 to 215 s each on 16 vCPUs (AMD EPYC, Intel Xeon)."]}